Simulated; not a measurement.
{"series": "Thermal ALD from Ru(acac)2(CO)2 and SiH4", "what_changes": "the film or its face", "about": "These values are gathered from the members' own records, and the series may have further members that aren't given here. A pair of members is compared in the methods that have both. The methods disagree on it if two put it in opposite orders, each by more than any stated margin, and it's otherwise too close to tell if one is within that margin. Signs are counted likewise. A percentage is null where the mean size is within the margin. Agreement between methods doesn't show that they're right.", "quantities": [{"quantity": "the lowest temperature at which one dose of the precursor by itself leaves a C atom a nm² in broken ligands, in K", "methods_and_checks": ["Our own mean-field simulations of thermal ALD on one face of the film, every 25 °C from 50 to 650 °C, with rate constants from plane-wave DFT: rev-vdW-DF2's structures and vibrations, and each functional's single points. Doses are 10 Pa of the precursor for 2 s and 100 Pa of each co-reactant for 10 s. optB88-vdW is close kin to rev-vdW-DF2, and RPBE has no dispersion, which can give a molecule a false barrier to landing. The model has only the film's own surface and buries free carbon only where a quantity says so, so it can miss the decomposition that ends a real window. It assumes that by-products never return, so that an uphill cycle can run, that a dose of Si or B limits itself, and that just one layer of a compound film can react in a cycle, and mixes freely. It also assumes that H and a co-reactant's own species don't crowd the precursor's, though in DFT's layers they do. Many windows rest on that, so a note gives rev-vdW-DF2's value with shared crowding where it differs. Each cycle has its own list of steps, whose choice can change a carbon-bearing precursor's growth hundreds of times, and decide whether there is any. A full layer can jam, since a step's products need their whole size in it, which can give a false lack of growth. Growth can be very sensitive to those sizes: making one residue 7% smaller cut one cycle's a hundredfold, and giving fragments that differ only in H their own sizes, in place of one, moved some onsets by over 200 K, in several functionals alike. Growth counts as the film's where it's near its composition, the precursor doesn't go on depositing with its residues, and no one foreign solid stays favoured, with over one atom a nm² of its foreign elements on the face, through all the doses (in unlimited growth, the precursor's) of the last cycle, or of most of the last ones where they swing. One usually is after some dose, so a real film may be impure. Growth doesn't count as self-limited where a longer dose of the precursor, or of a co-reactant with Al or Zn, was found to raise the deposit steeply, to several layers. All four functionals put every checked deposition from a halide, a carbonyl or RuO4 too far uphill, by about half of its enthalpy's mean size, so a lack of growth, or etching, may be false even where they agree. This model missed our pass mark against published processes (70% of each outcome right, and temperatures within 50 K, better than guessing their median and 75% in order). So did an earlier version, whose cases guided its changes. It ran at its own doses, on flat faces, and is fitted to no case, but wasn't built blind to any. Growth counted, self-limited or not, at any temperature that the paper tried, unless one foreign solid stayed favoured. The figures are rev-vdW-DF2's. Its new cases are too few for a pass. Of 6 processes that grew the metal, it grew it in 3, but all of those are just old cases with one more dose. In 6 that grew an oxide or a nitride, it grew no metal, but nothing else either. For 7 precursors, its temperatures of decomposition were a mean 219 K from the published ones (42% of the absolute temperature; +162 K with its sign), or 120 K (23%; +40 K) if their carbon can become graphite, against 85 K for guessing their median. Many of the published ones are only upper bounds, and one is disputed. On the old cases, which are no test of the changes, it grew the metal in 19 of the 24 that did (RPBE in 4, and rev-vdW-DF2 in 2 if every adsorbate crowds every other), and wrongly in 3 of the 11 that didn't. It was off by 78 K (16%; +58 K) in 18 lowest reported temperatures of growth, against 47 K for guessing, and by 267 K (50%; +255 K) in 8 of decomposition, or 126 K (24%; +37 K) with graphite, against 86 K. Temperatures outside 50 to 650 °C count as those ends, and without graphite 9 of the 15 precursors didn't decompose below 650 °C. Most of the processes that grew the metal burn the ligands of Ru, Rh or Ir, and none confirms the model's growth from a chloride, or of a silicide or an aluminide. The model also missed our pass mark on published processes for Co, Cu, Ni, Pt, W and four nitrides, with no silicide or aluminide among them. They were listed beforehand, but the model was then changed after runs on closely related cycles, and a few weren't calculated. In rev-vdW-DF2 it grew the metal in 13 of 15 that did (7 if every adsorbate crowds every other, and 4 in RPBE), though two of those were only a Cu precursor's own decomposition. The count stayed at 13 until more of nitrogen's steps were added, which made it 14, but that came after these results had been seen, so the gain is no test. It grew the metal in just 2 of 12 more that had been set aside as poorer tests. It grew a conducting nitride in 2 of 10 that did, and only from 450 °C. Of 28 that gave an oxide, another nitride or nothing, it wrongly grew the conductor in 11 (4 with that crowding), and nothing in 14. With O₂ or O₃ as the only co-reactant, all 12 processes of Co, Cu, Ni and W really gave oxides, but it gave the metal in 7. It was off by a mean 122 K (23% of the absolute temperature; +89 K with its sign) in 11 lowest reported temperatures of growth, most of all on the nitrides, against 79 K for guessing their median. In 11 temperatures of decomposition, many only bounds and none on Cu or Ni, it was off by 264 K (51%; +264 K), or 135 K (26%; +84 K) with graphite, against 66 K. Those figures count as 650 °C the 2 that didn't grow below that, and the 7 that didn't decompose (1 with graphite)."], "members": [{"member": "CsCl-type RuSi(110)", "note": "None up to 923 K in RPBE. Perhaps lower in rev-vdW-DF2, r²SCAN+rVV10 and optB88-vdW. The precursor's carbon has no sink in the model's main runs, so any that stays shuts the face, and limits the growth by assumption. A lack of deposition by the precursor alone, or a window's upper end, is therefore no sign that it's stable. In the other limit, if its carbon can also become graphite with no barrier, which may be too easy, the precursor alone still stops up to 650 °C in rev-vdW-DF2. Other residues, or fragments that don't reach bare C, can still shut the face, so that is no sign of stability either. Near or below the simulated amounts of O*, DFT's layers rebuild the face or react, so their saturation is unsure, and a real face may go on reacting.", "rev-vdW-DF2": 323.0, "r²SCAN+rVV10": 323.0, "optB88-vdW": 323.0}, {"member": "Ru(0001)", "note": "None up to 923 K in RPBE. Perhaps lower in rev-vdW-DF2, r²SCAN+rVV10 and optB88-vdW. The precursor's carbon has no sink in the model's main runs, so any that stays shuts the face, and limits the growth by assumption. A lack of deposition by the precursor alone, or a window's upper end, is therefore no sign that it's stable. In the other limit, if its carbon can also become graphite with no barrier, which may be too easy, the precursor alone first goes on depositing at 175 °C in rev-vdW-DF2. Only bare C atoms and chains become graphite, so any other fragments can jam the face, and delay that by over 100 K.", "rev-vdW-DF2": 323.0, "r²SCAN+rVV10": 323.0, "optB88-vdW": 323.0}, {"member": "Ru(10-11)", "note": "Perhaps lower in rev-vdW-DF2, r²SCAN+rVV10, optB88-vdW and RPBE. As the precursor lands, a ligand already lets go of much of its hold on the metal, so its binding includes that, and its first barriers aren't those of the whole molecule. Whether a search finds such a form is partly chance, and can make similar precursors' binding differ by over 2 eV. The precursor's carbon has no sink in the model's main runs, so any that stays shuts the face, and limits the growth by assumption. A lack of deposition by the precursor alone, or a window's upper end, is therefore no sign that it's stable. In the other limit, if its carbon can also become graphite with no barrier, which may be too easy, the precursor alone first goes on depositing at 150 °C in rev-vdW-DF2. Only bare C atoms and chains become graphite, so any other fragments can jam the face, and delay that by over 100 K.", "rev-vdW-DF2": 323.0, "r²SCAN+rVV10": 323.0, "optB88-vdW": 323.0, "RPBE": 323.0}, {"member": "Ru(10-15)", "note": "Perhaps lower in rev-vdW-DF2, r²SCAN+rVV10, optB88-vdW and RPBE. In the model all sites are alike, and each fragment and top has the best place that was found, so on this face every site can act as the step's edge, and the terraces have no paths of their own. The precursor's carbon has no sink in the model's main runs, so any that stays shuts the face, and limits the growth by assumption. A lack of deposition by the precursor alone, or a window's upper end, is therefore no sign that it's stable. In the other limit, if its carbon can also become graphite with no barrier, which may be too easy, the precursor alone first goes on depositing at 250 °C in rev-vdW-DF2. Only bare C atoms and chains become graphite, so any other fragments can jam the face, and delay that by over 100 K.", "rev-vdW-DF2": 323.0, "r²SCAN+rVV10": 323.0, "optB88-vdW": 323.0, "RPBE": 323.0}], "agreement": {"margin": 25.0, "all methods but RPBE": {"on_each_member's_sign": {"agree": 4, "disagree": 0}, "on_each_pair's_order": {"agree": 0, "disagree": 0, "too_close_to_tell": 6}}, "all methods": {"on_each_member's_sign": {"agree": 4, "disagree": 0}, "on_each_pair's_order": {"agree": 0, "disagree": 0, "too_close_to_tell": 6}}, "r²SCAN+rVV10 against rev-vdW-DF2": {"on_each_member's_sign": {"agree": 4, "disagree": 0}, "on_each_pair's_order": {"agree": 0, "disagree": 0, "too_close_to_tell": 6}, "mean_difference": 0.0, "mean_absolute_difference_as_percent_of_the_mean_size": 0.0, "mean_absolute_difference_in_changes_between_members_as_percent_of_their_mean_size": null}, "optB88-vdW against rev-vdW-DF2": {"on_each_member's_sign": {"agree": 4, "disagree": 0}, "on_each_pair's_order": {"agree": 0, "disagree": 0, "too_close_to_tell": 6}, "mean_difference": 0.0, "mean_absolute_difference_as_percent_of_the_mean_size": 0.0, "mean_absolute_difference_in_changes_between_members_as_percent_of_their_mean_size": null}, "RPBE against rev-vdW-DF2": {"on_each_member's_sign": {"agree": 2, "disagree": 0}, "on_each_pair's_order": {"agree": 0, "disagree": 0, "too_close_to_tell": 1}, "mean_difference": 0.0, "mean_absolute_difference_as_percent_of_the_mean_size": 0.0, "mean_absolute_difference_in_changes_between_members_as_percent_of_their_mean_size": null}}}, {"quantity": "the lowest temperature at which the precursor by itself goes on depositing if its carbon can also become graphite with no barrier, in K", "methods_and_checks": ["Our own mean-field simulations of thermal ALD on one face of the film, every 25 °C from 50 to 650 °C, with rate constants from plane-wave DFT: rev-vdW-DF2's structures and vibrations, and each functional's single points. Doses are 10 Pa of the precursor for 2 s and 100 Pa of each co-reactant for 10 s. optB88-vdW is close kin to rev-vdW-DF2, and RPBE has no dispersion, which can give a molecule a false barrier to landing. The model has only the film's own surface and buries free carbon only where a quantity says so, so it can miss the decomposition that ends a real window. It assumes that by-products never return, so that an uphill cycle can run, that a dose of Si or B limits itself, and that just one layer of a compound film can react in a cycle, and mixes freely. It also assumes that H and a co-reactant's own species don't crowd the precursor's, though in DFT's layers they do. Many windows rest on that, so a note gives rev-vdW-DF2's value with shared crowding where it differs. Each cycle has its own list of steps, whose choice can change a carbon-bearing precursor's growth hundreds of times, and decide whether there is any. A full layer can jam, since a step's products need their whole size in it, which can give a false lack of growth. Growth can be very sensitive to those sizes: making one residue 7% smaller cut one cycle's a hundredfold, and giving fragments that differ only in H their own sizes, in place of one, moved some onsets by over 200 K, in several functionals alike. Growth counts as the film's where it's near its composition, the precursor doesn't go on depositing with its residues, and no one foreign solid stays favoured, with over one atom a nm² of its foreign elements on the face, through all the doses (in unlimited growth, the precursor's) of the last cycle, or of most of the last ones where they swing. One usually is after some dose, so a real film may be impure. Growth doesn't count as self-limited where a longer dose of the precursor, or of a co-reactant with Al or Zn, was found to raise the deposit steeply, to several layers. All four functionals put every checked deposition from a halide, a carbonyl or RuO4 too far uphill, by about half of its enthalpy's mean size, so a lack of growth, or etching, may be false even where they agree. This model missed our pass mark against published processes (70% of each outcome right, and temperatures within 50 K, better than guessing their median and 75% in order). So did an earlier version, whose cases guided its changes. It ran at its own doses, on flat faces, and is fitted to no case, but wasn't built blind to any. Growth counted, self-limited or not, at any temperature that the paper tried, unless one foreign solid stayed favoured. The figures are rev-vdW-DF2's. Its new cases are too few for a pass. Of 6 processes that grew the metal, it grew it in 3, but all of those are just old cases with one more dose. In 6 that grew an oxide or a nitride, it grew no metal, but nothing else either. For 7 precursors, its temperatures of decomposition were a mean 219 K from the published ones (42% of the absolute temperature; +162 K with its sign), or 120 K (23%; +40 K) if their carbon can become graphite, against 85 K for guessing their median. Many of the published ones are only upper bounds, and one is disputed. On the old cases, which are no test of the changes, it grew the metal in 19 of the 24 that did (RPBE in 4, and rev-vdW-DF2 in 2 if every adsorbate crowds every other), and wrongly in 3 of the 11 that didn't. It was off by 78 K (16%; +58 K) in 18 lowest reported temperatures of growth, against 47 K for guessing, and by 267 K (50%; +255 K) in 8 of decomposition, or 126 K (24%; +37 K) with graphite, against 86 K. Temperatures outside 50 to 650 °C count as those ends, and without graphite 9 of the 15 precursors didn't decompose below 650 °C. Most of the processes that grew the metal burn the ligands of Ru, Rh or Ir, and none confirms the model's growth from a chloride, or of a silicide or an aluminide. The model also missed our pass mark on published processes for Co, Cu, Ni, Pt, W and four nitrides, with no silicide or aluminide among them. They were listed beforehand, but the model was then changed after runs on closely related cycles, and a few weren't calculated. In rev-vdW-DF2 it grew the metal in 13 of 15 that did (7 if every adsorbate crowds every other, and 4 in RPBE), though two of those were only a Cu precursor's own decomposition. The count stayed at 13 until more of nitrogen's steps were added, which made it 14, but that came after these results had been seen, so the gain is no test. It grew the metal in just 2 of 12 more that had been set aside as poorer tests. It grew a conducting nitride in 2 of 10 that did, and only from 450 °C. Of 28 that gave an oxide, another nitride or nothing, it wrongly grew the conductor in 11 (4 with that crowding), and nothing in 14. With O₂ or O₃ as the only co-reactant, all 12 processes of Co, Cu, Ni and W really gave oxides, but it gave the metal in 7. It was off by a mean 122 K (23% of the absolute temperature; +89 K with its sign) in 11 lowest reported temperatures of growth, most of all on the nitrides, against 79 K for guessing their median. In 11 temperatures of decomposition, many only bounds and none on Cu or Ni, it was off by 264 K (51%; +264 K), or 135 K (26%; +84 K) with graphite, against 66 K. Those figures count as 650 °C the 2 that didn't grow below that, and the 7 that didn't decompose (1 with graphite)."], "members": [{"member": "CsCl-type RuSi(110)", "note": "No temperature can be given in rev-vdW-DF2, r²SCAN+rVV10, optB88-vdW and RPBE. The precursor's carbon has no sink in the model's main runs, so any that stays shuts the face, and limits the growth by assumption. A lack of deposition by the precursor alone, or a window's upper end, is therefore no sign that it's stable. In the other limit, if its carbon can also become graphite with no barrier, which may be too easy, the precursor alone still stops up to 650 °C in rev-vdW-DF2. Other residues, or fragments that don't reach bare C, can still shut the face, so that is no sign of stability either. Near or below the simulated amounts of O*, DFT's layers rebuild the face or react, so their saturation is unsure, and a real face may go on reacting."}, {"member": "Ru(0001)", "note": "No temperature can be given in RPBE. The precursor's carbon has no sink in the model's main runs, so any that stays shuts the face, and limits the growth by assumption. A lack of deposition by the precursor alone, or a window's upper end, is therefore no sign that it's stable. In the other limit, if its carbon can also become graphite with no barrier, which may be too easy, the precursor alone first goes on depositing at 175 °C in rev-vdW-DF2. Only bare C atoms and chains become graphite, so any other fragments can jam the face, and delay that by over 100 K.", "rev-vdW-DF2": 448.0, "r²SCAN+rVV10": 473.0, "optB88-vdW": 423.0}, {"member": "Ru(10-11)", "note": "No temperature can be given in RPBE. With shared crowding, 398 K. As the precursor lands, a ligand already lets go of much of its hold on the metal, so its binding includes that, and its first barriers aren't those of the whole molecule. Whether a search finds such a form is partly chance, and can make similar precursors' binding differ by over 2 eV. The precursor's carbon has no sink in the model's main runs, so any that stays shuts the face, and limits the growth by assumption. A lack of deposition by the precursor alone, or a window's upper end, is therefore no sign that it's stable. In the other limit, if its carbon can also become graphite with no barrier, which may be too easy, the precursor alone first goes on depositing at 150 °C in rev-vdW-DF2. Only bare C atoms and chains become graphite, so any other fragments can jam the face, and delay that by over 100 K.", "rev-vdW-DF2": 423.0, "r²SCAN+rVV10": 448.0, "optB88-vdW": 423.0}, {"member": "Ru(10-15)", "note": "No temperature can be given in RPBE. With shared crowding, 548 K. In the model all sites are alike, and each fragment and top has the best place that was found, so on this face every site can act as the step's edge, and the terraces have no paths of their own. The precursor's carbon has no sink in the model's main runs, so any that stays shuts the face, and limits the growth by assumption. A lack of deposition by the precursor alone, or a window's upper end, is therefore no sign that it's stable. In the other limit, if its carbon can also become graphite with no barrier, which may be too easy, the precursor alone first goes on depositing at 250 °C in rev-vdW-DF2. Only bare C atoms and chains become graphite, so any other fragments can jam the face, and delay that by over 100 K.", "rev-vdW-DF2": 523.0, "r²SCAN+rVV10": 548.0, "optB88-vdW": 523.0}], "agreement": {"margin": 25.0, "all methods": {"on_each_member's_sign": {"agree": 3, "disagree": 0}, "on_each_pair's_order": {"agree": 2, "disagree": 0, "too_close_to_tell": 1}}, "r²SCAN+rVV10 against rev-vdW-DF2": {"on_each_member's_sign": {"agree": 3, "disagree": 0}, "on_each_pair's_order": {"agree": 2, "disagree": 0, "too_close_to_tell": 1}, "mean_difference": 25.0, "mean_absolute_difference_as_percent_of_the_mean_size": 5.4, "mean_absolute_difference_in_changes_between_members_as_percent_of_their_mean_size": 0.0}, "optB88-vdW against rev-vdW-DF2": {"on_each_member's_sign": {"agree": 3, "disagree": 0}, "on_each_pair's_order": {"agree": 2, "disagree": 0, "too_close_to_tell": 1}, "mean_difference": -8.33, "mean_absolute_difference_as_percent_of_the_mean_size": 1.8, "mean_absolute_difference_in_changes_between_members_as_percent_of_their_mean_size": 25.0}}}, {"quantity": "the width of the film's window of self-limited growth up to 400 °C, in K (25 for each temperature in it)", "methods_and_checks": ["Our own mean-field simulations of thermal ALD on one face of the film, every 25 °C from 50 to 650 °C, with rate constants from plane-wave DFT: rev-vdW-DF2's structures and vibrations, and each functional's single points. Doses are 10 Pa of the precursor for 2 s and 100 Pa of each co-reactant for 10 s. optB88-vdW is close kin to rev-vdW-DF2, and RPBE has no dispersion, which can give a molecule a false barrier to landing. The model has only the film's own surface and buries free carbon only where a quantity says so, so it can miss the decomposition that ends a real window. It assumes that by-products never return, so that an uphill cycle can run, that a dose of Si or B limits itself, and that just one layer of a compound film can react in a cycle, and mixes freely. It also assumes that H and a co-reactant's own species don't crowd the precursor's, though in DFT's layers they do. Many windows rest on that, so a note gives rev-vdW-DF2's value with shared crowding where it differs. Each cycle has its own list of steps, whose choice can change a carbon-bearing precursor's growth hundreds of times, and decide whether there is any. A full layer can jam, since a step's products need their whole size in it, which can give a false lack of growth. Growth can be very sensitive to those sizes: making one residue 7% smaller cut one cycle's a hundredfold, and giving fragments that differ only in H their own sizes, in place of one, moved some onsets by over 200 K, in several functionals alike. Growth counts as the film's where it's near its composition, the precursor doesn't go on depositing with its residues, and no one foreign solid stays favoured, with over one atom a nm² of its foreign elements on the face, through all the doses (in unlimited growth, the precursor's) of the last cycle, or of most of the last ones where they swing. One usually is after some dose, so a real film may be impure. Growth doesn't count as self-limited where a longer dose of the precursor, or of a co-reactant with Al or Zn, was found to raise the deposit steeply, to several layers. All four functionals put every checked deposition from a halide, a carbonyl or RuO4 too far uphill, by about half of its enthalpy's mean size, so a lack of growth, or etching, may be false even where they agree. This model missed our pass mark against published processes (70% of each outcome right, and temperatures within 50 K, better than guessing their median and 75% in order). So did an earlier version, whose cases guided its changes. It ran at its own doses, on flat faces, and is fitted to no case, but wasn't built blind to any. Growth counted, self-limited or not, at any temperature that the paper tried, unless one foreign solid stayed favoured. The figures are rev-vdW-DF2's. Its new cases are too few for a pass. Of 6 processes that grew the metal, it grew it in 3, but all of those are just old cases with one more dose. In 6 that grew an oxide or a nitride, it grew no metal, but nothing else either. For 7 precursors, its temperatures of decomposition were a mean 219 K from the published ones (42% of the absolute temperature; +162 K with its sign), or 120 K (23%; +40 K) if their carbon can become graphite, against 85 K for guessing their median. Many of the published ones are only upper bounds, and one is disputed. On the old cases, which are no test of the changes, it grew the metal in 19 of the 24 that did (RPBE in 4, and rev-vdW-DF2 in 2 if every adsorbate crowds every other), and wrongly in 3 of the 11 that didn't. It was off by 78 K (16%; +58 K) in 18 lowest reported temperatures of growth, against 47 K for guessing, and by 267 K (50%; +255 K) in 8 of decomposition, or 126 K (24%; +37 K) with graphite, against 86 K. Temperatures outside 50 to 650 °C count as those ends, and without graphite 9 of the 15 precursors didn't decompose below 650 °C. Most of the processes that grew the metal burn the ligands of Ru, Rh or Ir, and none confirms the model's growth from a chloride, or of a silicide or an aluminide. The model also missed our pass mark on published processes for Co, Cu, Ni, Pt, W and four nitrides, with no silicide or aluminide among them. They were listed beforehand, but the model was then changed after runs on closely related cycles, and a few weren't calculated. In rev-vdW-DF2 it grew the metal in 13 of 15 that did (7 if every adsorbate crowds every other, and 4 in RPBE), though two of those were only a Cu precursor's own decomposition. The count stayed at 13 until more of nitrogen's steps were added, which made it 14, but that came after these results had been seen, so the gain is no test. It grew the metal in just 2 of 12 more that had been set aside as poorer tests. It grew a conducting nitride in 2 of 10 that did, and only from 450 °C. Of 28 that gave an oxide, another nitride or nothing, it wrongly grew the conductor in 11 (4 with that crowding), and nothing in 14. With O₂ or O₃ as the only co-reactant, all 12 processes of Co, Cu, Ni and W really gave oxides, but it gave the metal in 7. It was off by a mean 122 K (23% of the absolute temperature; +89 K with its sign) in 11 lowest reported temperatures of growth, most of all on the nitrides, against 79 K for guessing their median. In 11 temperatures of decomposition, many only bounds and none on Cu or Ni, it was off by 264 K (51%; +264 K), or 135 K (26%; +84 K) with graphite, against 66 K. Those figures count as 650 °C the 2 that didn't grow below that, and the 7 that didn't decompose (1 with graphite)."], "members": [{"member": "CsCl-type RuSi(110)", "note": "The precursor's carbon has no sink in the model's main runs, so any that stays shuts the face, and limits the growth by assumption. A lack of deposition by the precursor alone, or a window's upper end, is therefore no sign that it's stable. In the other limit, if its carbon can also become graphite with no barrier, which may be too easy, the precursor alone still stops up to 650 °C in rev-vdW-DF2. Other residues, or fragments that don't reach bare C, can still shut the face, so that is no sign of stability either. Near or below the simulated amounts of O*, DFT's layers rebuild the face or react, so their saturation is unsure, and a real face may go on reacting.", "rev-vdW-DF2": 0.0, "r²SCAN+rVV10": 0.0, "optB88-vdW": 0.0, "RPBE": 0.0}, {"member": "Ru(0001)", "note": "The precursor's carbon has no sink in the model's main runs, so any that stays shuts the face, and limits the growth by assumption. A lack of deposition by the precursor alone, or a window's upper end, is therefore no sign that it's stable. In the other limit, if its carbon can also become graphite with no barrier, which may be too easy, the precursor alone first goes on depositing at 175 °C in rev-vdW-DF2. Only bare C atoms and chains become graphite, so any other fragments can jam the face, and delay that by over 100 K.", "rev-vdW-DF2": 0.0, "r²SCAN+rVV10": 0.0, "optB88-vdW": 0.0, "RPBE": 0.0}, {"member": "Ru(10-11)", "note": "As the precursor lands, a ligand already lets go of much of its hold on the metal, so its binding includes that, and its first barriers aren't those of the whole molecule. Whether a search finds such a form is partly chance, and can make similar precursors' binding differ by over 2 eV. The precursor's carbon has no sink in the model's main runs, so any that stays shuts the face, and limits the growth by assumption. A lack of deposition by the precursor alone, or a window's upper end, is therefore no sign that it's stable. In the other limit, if its carbon can also become graphite with no barrier, which may be too easy, the precursor alone first goes on depositing at 150 °C in rev-vdW-DF2. Only bare C atoms and chains become graphite, so any other fragments can jam the face, and delay that by over 100 K.", "rev-vdW-DF2": 0.0, "r²SCAN+rVV10": 0.0, "optB88-vdW": 0.0, "RPBE": 0.0}, {"member": "Ru(10-15)", "note": "In the model all sites are alike, and each fragment and top has the best place that was found, so on this face every site can act as the step's edge, and the terraces have no paths of their own. The precursor's carbon has no sink in the model's main runs, so any that stays shuts the face, and limits the growth by assumption. A lack of deposition by the precursor alone, or a window's upper end, is therefore no sign that it's stable. In the other limit, if its carbon can also become graphite with no barrier, which may be too easy, the precursor alone first goes on depositing at 250 °C in rev-vdW-DF2. Only bare C atoms and chains become graphite, so any other fragments can jam the face, and delay that by over 100 K. Near or below the simulated amounts of Si*, DFT's layers rebuild the face or react, so their saturation is unsure, and a real face may go on reacting.", "rev-vdW-DF2": 0.0, "r²SCAN+rVV10": 0.0, "optB88-vdW": 0.0, "RPBE": 0.0}], "agreement": {"margin": 25.0, "all methods but RPBE": {"on_each_member's_sign": {"agree": 0, "disagree": 0, "too_close_to_tell": 4}, "on_each_pair's_order": {"agree": 0, "disagree": 0, "too_close_to_tell": 6}}, "all methods": {"on_each_member's_sign": {"agree": 0, "disagree": 0, "too_close_to_tell": 4}, "on_each_pair's_order": {"agree": 0, "disagree": 0, "too_close_to_tell": 6}}, "r²SCAN+rVV10 against rev-vdW-DF2": {"on_each_member's_sign": {"agree": 0, "disagree": 0, "too_close_to_tell": 4}, "on_each_pair's_order": {"agree": 0, "disagree": 0, "too_close_to_tell": 6}, "mean_difference": 0.0, "mean_absolute_difference_as_percent_of_the_mean_size": null, "mean_absolute_difference_in_changes_between_members_as_percent_of_their_mean_size": null}, "optB88-vdW against rev-vdW-DF2": {"on_each_member's_sign": {"agree": 0, "disagree": 0, "too_close_to_tell": 4}, "on_each_pair's_order": {"agree": 0, "disagree": 0, "too_close_to_tell": 6}, "mean_difference": 0.0, "mean_absolute_difference_as_percent_of_the_mean_size": null, "mean_absolute_difference_in_changes_between_members_as_percent_of_their_mean_size": null}, "RPBE against rev-vdW-DF2": {"on_each_member's_sign": {"agree": 0, "disagree": 0, "too_close_to_tell": 4}, "on_each_pair's_order": {"agree": 0, "disagree": 0, "too_close_to_tell": 6}, "mean_difference": 0.0, "mean_absolute_difference_as_percent_of_the_mean_size": null, "mean_absolute_difference_in_changes_between_members_as_percent_of_their_mean_size": null}}}]}